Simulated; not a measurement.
{"property": "segregation of a dopant, solute or vacancy to a planar fault", "host": "Al3Sc", "host_structure": "L1₂", "fault": "coherent twin boundary on (1 1 1)", "guest": "Ga on a site of Al", "series": ["Guests on sites of Al at the coherent twin boundary on (1 1 1) in L1₂ Al3Sc"], "definition": "A segregation energy is that of the cell with the guest at a site, less that with it at the reference, 7.1 Å from the fault's middle. A negative one means that the fault binds the guest. The crystal is mirrored across the boundary.", "method": "r²SCAN in VASP 6.6.1, with plane waves and PAW, in a fixed periodic cell of 168 sites, in which the faults lie 16 Å apart and the guest 10.0 Å from its images. The learned potential PET-MAD, which knows no charge, relaxed 12 starts, with the guest or its neighbours pushed off each site. r²SCAN relaxed every atom, from each ideal site, with no shake to break a start's symmetry. It took the PAW files Sc_sv, Al and Ga_d, and our own optimiser moved the atoms. Any Bader charges are critic2's, on VASP's grid, and any moments are within the PAW spheres. The plane waves had a cutoff of 350 eV, with Gaussian smearing of 0.2 eV, and energies are taken to zero width. It was relaxed on 3×3×1 k-points, and its energy is on 7×7×2. Each final structure was run with and without spin, on the coarser mesh, and the lower state kept. PBEsol and RPBE repeated the main sites as single points on r²SCAN's structures, at 350 and 350 eV. The structures were scaled by 0.997 for PBEsol and 1.012 for RPBE, which brings the pure host to that functional's own volume. There is no spin–orbit coupling, and no vibration or temperature. Neighbours are listed out to 3.52 Å, or to 1.22 times the nearest one's distance if that is more. The clean fault's and the perfect crystal's values are from smaller cells, with their own meshes and cutoffs.", "known_errors": "These segregation energies haven't been checked against measurements. Wider or longer cells, or denser k-meshes, moved the energies of ten substitutional solutes in nonmagnetic elemental metals by 0.005 eV (5%) on average, and at most by 0.02. Larger cells weren't tried in compounds. A search with three times the starts and no symmetry changed one of 13 cases drawn at random, none of them an interstitial, by over 0.01 eV. That was Ni in TiN, by 0.06, which can leave its site in several directions. A metal's expansion is an estimate, corrected by the finer mesh's stress and a guessed stiffness, and can differ by 0.05 Å from its relaxed structure's. Any checks and tests that are quoted were made in another program, our DFT code, on like cells. On six nonmagnetic solutes in metals, the two programs' segregation energies differed on average by 0.005 eV (6%) in r²SCAN, and 0.006 (9%) in PBEsol and RPBE.", "segregation_energy_on_the_site_nearest_the_fault's_middle_eV": {"r2SCAN": -0.039, "PBEsol": -0.034, "RPBE": -0.028}, "agreement": "The methods agree on the sign. They span 0.011, or 33% of their mean size.", "sites": [{"height_ang": 0.0, "segregation_energy_eV": {"r2SCAN": -0.039, "PBEsol": -0.034, "RPBE": -0.028}, "r2SCAN": {"without_the_guest": {"neighbours_ang": "2 Al at 2.743, 4 Al at 2.854, 2 Sc at 2.891, 2 Sc at 2.913, 2 Al at 3.035"}, "neighbours_ang": "2 Al at 2.720, 4 Al at 2.856, 2 Sc at 2.871, 2 Sc at 2.903, 2 Al at 3.091", "move_off_the_site_ang": 0.04, "bader_charge_e": -1.2, "segregation_on_the_coarser_mesh_eV": -0.039}}, {"height_ang": -2.34, "segregation_energy_eV": {"r2SCAN": 0.023, "PBEsol": 0.019, "RPBE": 0.02}, "r2SCAN": {"without_the_guest": {"neighbours_ang": "2 Al at 2.854, 2 Sc at 2.877, 2 Al at 2.884, 4 Al at 2.889, 2 Sc at 2.889"}, "neighbours_ang": "2 Sc at 2.861, 2 Al at 2.871, 2 Sc at 2.873, 2 Al at 2.888, 2 Al at 2.895, 2 Al at 2.912", "move_off_the_site_ang": 0.01, "bader_charge_e": -1.0, "segregation_on_the_coarser_mesh_eV": 0.029}}, {"height_ang": -4.7, "segregation_energy_eV": {"r2SCAN": 0.0}, "r2SCAN": {"without_the_guest": {"neighbours_ang": "2 Al at 2.884, 6 Al at 2.890, 3 Sc at 2.890, 1 Sc at 2.898"}, "neighbours_ang": "3 Sc at 2.873, 1 Sc at 2.879, 2 Al at 2.893, 4 Al at 2.902, 2 Al at 2.906", "move_off_the_site_ang": 0.0, "bader_charge_e": -1.1, "segregation_on_the_coarser_mesh_eV": 0.004}}, {"height_ang": -7.06, "role": "the reference", "stands_at_eV": 0.0, "r2SCAN": {"without_the_guest": {"neighbours_ang": "3 Sc at 2.888, 8 Al at 2.889, 1 Sc at 2.896"}, "neighbours_ang": "3 Sc at 2.873, 1 Sc at 2.881, 8 Al at 2.902", "move_off_the_site_ang": 0.0, "bader_charge_e": -1.0}}], "clean_fault_r2SCAN": {"energy_mJ_per_m2": 70.6, "expansion_along_the_normal_ang": -0.05, "volume_for_each_site_ang3": 17.01}, "perfect_crystal_r2SCAN": {"space_group": "Pm-3m (221)", "unstrained_cell_to_which_the_indices_refer": {"a_ang": 4.086, "b_ang": 4.086, "c_ang": 4.086, "alpha": 90.0, "beta": 90.0, "gamma": 90.0}, "bulk_modulus_at_fixed_shape_and_sites_GPa": 94}, "structures_r2SCAN": {"about": "The atoms are those nearest the guest, in Å from it, with z along the fault's normal.", "cell_ang": [[8.668, -5.004, 0.0], [0.0, 10.009, 0.0], [0.0, 0.0, 32.944]], "at_a_height_of_0.0_ang": ["Ga 0.000 0.000 0.000", "Al -1.349 2.362 0.000", "Al -2.720 -0.013 0.000", "Al -1.349 -0.897 -2.353", "Al -1.349 -0.897 2.353", "Al 0.102 1.617 -2.353", "Al 0.102 1.617 2.353", "Sc -1.327 -2.546 0.000", "Sc 1.541 2.422 0.000", "Sc 1.539 -0.889 -2.295", "Sc 1.539 -0.889 2.295", "Al 1.559 -2.669 0.000", "Al 3.091 -0.016 0.000", "Al -2.790 1.611 -2.344", "Al -2.790 1.611 2.344", "Al 0.104 -3.394 -2.340", "Al 0.104 -3.394 2.340", "Al 2.991 1.607 -2.340", "Al 2.991 1.607 2.340", "Sc -4.232 2.443 0.000", "Sc -1.339 4.110 -2.326", "Sc -1.339 4.110 2.326", "Sc -4.229 -0.895 -2.326", "Sc -4.229 -0.895 2.326", "Sc -1.341 0.774 -4.687", "Sc -1.341 0.774 4.687", "Al -2.782 -3.396 -2.340", "Al -2.782 -3.396 2.340", "Al 1.550 4.107 -2.340", "Al 1.550 4.107 2.340"], "at_the_reference": ["Ga 0.000 0.000 0.000", "Sc -1.438 -0.830 -2.343", "Sc 1.436 -2.488 -0.002", "Sc -1.437 2.488 -0.002", "Sc 1.437 0.829 2.355", "Al 2.900 0.002 -0.001", "Al 1.452 2.511 -0.001", "Al 1.451 -0.834 -2.370", "Al 0.003 1.674 -2.370", "Al -0.001 -1.676 2.371", "Al -1.452 0.837 2.371", "Al -1.453 -2.514 0.003", "Al -2.904 -0.001 0.003", "Al 2.885 -1.668 2.359", "Al -0.002 3.333 2.359", "Al -0.002 -3.335 -2.358", "Al -2.889 1.666 -2.358", "Al 2.889 1.668 -2.360", "Al -2.893 -1.670 2.362", "Al 1.444 -0.835 4.711", "Al -0.001 1.668 4.711", "Al 4.332 0.835 2.361", "Al 2.889 3.334 2.361", "Al -4.333 -0.832 -2.359", "Al -2.887 -3.336 -2.359", "Al 1.444 -4.169 2.359", "Al -0.003 -1.667 -4.717", "Al -2.888 3.335 2.359", "Al -1.445 0.830 -4.717", "Sc 4.333 2.502 -0.002"]}, "run_times": ["r²SCAN relaxation of the perfect crystal, in VASP (4 atoms): 449 s on 16 vCPUs (AMD EPYC).", "a search of a boundary's structures on the learned potential PET-MAD (56 atoms): 53 s on 16 vCPUs (AMD EPYC).", "r²SCAN relaxation of a fault, with single points of it and of the perfect crystal, in VASP (56 atoms): 11,438 s on 32 vCPUs (AMD EPYC).", "a search of a guest's sites and forms on the learned potential PET-MAD (168 atoms): 49 s on 16 vCPUs (AMD EPYC).", "r²SCAN runs of the wide cell without a guest, in VASP, 2 runs (168 atoms): 2,761 to 6,261 s each on 32 vCPUs (AMD EPYC).", "r²SCAN relaxation and single point of a guest at one site, in VASP, 4 runs (168 atoms): 10,883 to 15,152 s each on 32 vCPUs (AMD EPYC, Intel Xeon).", "PBEsol search for the perfect crystal's volume, in VASP (4 atoms): 79 s on 16 vCPUs (AMD EPYC).", "PBEsol single points on r²SCAN's structures, in VASP, 3 runs (168 atoms): 3,933 to 6,314 s each on 32 vCPUs (AMD EPYC).", "RPBE search for the perfect crystal's volume, in VASP (4 atoms): 104 s on 16 vCPUs (AMD EPYC).", "RPBE single points on r²SCAN's structures, in VASP, 3 runs (168 atoms): 3,917 to 5,721 s each on 32 vCPUs (AMD EPYC, Intel Xeon)."]}